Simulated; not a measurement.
{"formula": "FeNbTe5", "space_group": "P2_1/m", "property": "altermagnetism and spin splitting", "method": {"name": "r²SCAN+rVV10", "program": "dft", "known_error": "Its classing of a given order agreed with a second analysis for all 137 antiferromagnets in our tests, so it is as sure as the calculated order and structure."}, "notes": ["These values belong to the calculated collinear order, which may well not be the real one, and another order would have others.", "In the calculated order, spins are opposed in half of the Fe–Fe pairs at 3.30 Å and in all at 3.72 Å. The real crystal's pattern can be another.", "The values leave out spin–orbit coupling.", "The remaining notes are on the crystal's structure and ground state.", "r²SCAN+rVV10 can give a metal moments that are too large, or that the real one lacks, and can choose the wrong order."], "caution": "The crystal's structure or ground state is in some doubt; see the notes after the results.", "structure": {"cell": {"a": 9.921, "b": 3.718, "c": 11.208, "beta": 112.75}, "sites": [["Fe", "2e", 0.0483, 0.25, 0.4014], ["Nb", "2e", 0.7726, 0.25, 0.8738], ["Te", "2e", 0.0126, 0.25, 0.1331], ["Te", "2e", 0.1571, 0.25, 0.6562], ["Te", "2e", 0.3307, 0.25, 0.9859], ["Te", "2e", 0.4535, 0.25, 0.2577], ["Te", "2e", 0.7469, 0.25, 0.6016]], "relaxed_in": "r²SCAN+rVV10", "starting_structure": "a guess, made by putting other elements into a structure that a learned potential had relaxed, and scaling its cell"}, "values": {"is_altermagnet": false, "largest_spin_moment_within_a_sphere_μB": 3.16}, "ground_state": {"method": "r²SCAN+rVV10", "program": "dft", "energy_above_hull_meV_per_atom": 37, "magnetic_order": "antiferromagnetic"}, "notes_on_the_results": {"notes": ["It isn't an altermagnet, since a translation takes one spin's atoms to the other's, which makes the two spins' bands the same at every k-point. None of the orders that were searched is one.", "The remaining notes are on the crystal's structure and ground state.", "A non-collinear magnetic order, of which none was calculated, is likely to be lower.", "In its magnetic order, a distortion strains the crystal by up to 0.6% and shifts atoms by up to 0.08 Å, which is averaged out in the structure that is given."]}}